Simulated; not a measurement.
{"series": "Adsorption of the hydrides of C, N, O and F on bare amorphous HfO₂", "what_changes": "the element", "about": "These values are gathered from the members' own records, and the series may have further members that aren't given here. A pair of members is compared in the methods that have both. The methods disagree on it if two put it in opposite orders, each by more than any stated margin, and it's otherwise too close to tell if one is within that margin. Signs are counted likewise. A percentage is null where the mean size is within the margin. Agreement between methods doesn't show that they're right.", "quantities": [{"quantity": "adsorption energy, in eV", "methods_and_checks": ["Plane-wave PAW DFT, with one adsorbate in a periodic slab's cell. A learned potential proposed the poses, r²SCAN+rVV10 relaxed the best, and the other functionals took its lowest structure, which they relaxed again on metals and left as it was elsewhere, so another form may be lower in them. Each value is for the lowest structure found in which the adsorbate stays whole, counted from the clean slab and the free adsorbate, and is negative for binding. A member that reacted in every start, or in effect in its lowest structure, is missing. Reactions weren't searched for and no barrier was calculated, so a member with no remark on a lower product may be only metastable too. Members can also differ in their cell, as each one's coverage shows, and unlike surfaces in their slab's thickness and in how fully they're ended."], "members": [{"member": "CH4", "note": "0.8 per nm²; C bonded to the surface's Hf at 2.77 Å; its class is unchecked against measurements", "r²SCAN+rVV10": -0.46, "rev-vdW-DF2": -0.35, "RPBE-D3": -0.27, "HSE06-D3": -0.44, "ωB97M-V": -0.47}, {"member": "NH3", "note": "0.8 per nm²; N bonded to the surface's Hf at 2.31 Å, hydrogen-bonded; its class is unchecked against measurements", "r²SCAN+rVV10": -1.87, "rev-vdW-DF2": -1.72, "RPBE-D3": -1.61, "HSE06-D3": -1.85, "ωB97M-V": -1.89}, {"member": "H2O", "note": "0.8 per nm²; O bonded to the surface's Hf at 2.19 Å, hydrogen-bonded; the search also met a lower product of a reaction, at -1.89 eV in r²SCAN+rVV10; its class is unchecked against measurements", "r²SCAN+rVV10": -1.79, "rev-vdW-DF2": -1.58, "RPBE-D3": -1.4, "HSE06-D3": -1.7, "ωB97M-V": -1.73}, {"member": "HF", "note": "0.8 per nm²; F bonded to the surface's Hf at 2.45 Å, hydrogen-bonded, reaching below the outermost atoms; the search also met a lower product of a reaction, at -2.87 eV in r²SCAN+rVV10; its class is unchecked against measurements", "r²SCAN+rVV10": -0.85, "rev-vdW-DF2": -0.71, "RPBE-D3": -0.61, "HSE06-D3": -0.7, "ωB97M-V": -0.79}], "agreement": {"margin": 0.05, "all methods": {"on_each_member's_sign": {"agree": 4, "disagree": 0}, "on_each_pair's_order": {"agree": 6, "disagree": 0}}, "rev-vdW-DF2 against r²SCAN+rVV10": {"on_each_member's_sign": {"agree": 4, "disagree": 0}, "on_each_pair's_order": {"agree": 6, "disagree": 0}, "mean_difference": 0.153, "mean_absolute_difference_as_percent_of_the_mean_size": 12.3, "mean_absolute_difference_in_changes_between_members_as_percent_of_their_mean_size": 6.0}, "RPBE-D3 against r²SCAN+rVV10": {"on_each_member's_sign": {"agree": 4, "disagree": 0}, "on_each_pair's_order": {"agree": 6, "disagree": 0}, "mean_difference": 0.27, "mean_absolute_difference_as_percent_of_the_mean_size": 21.7, "mean_absolute_difference_in_changes_between_members_as_percent_of_their_mean_size": 12.0}, "HSE06-D3 against r²SCAN+rVV10": {"on_each_member's_sign": {"agree": 4, "disagree": 0}, "on_each_pair's_order": {"agree": 6, "disagree": 0}, "mean_difference": 0.07, "mean_absolute_difference_as_percent_of_the_mean_size": 5.6, "mean_absolute_difference_in_changes_between_members_as_percent_of_their_mean_size": 8.9}, "ωB97M-V against r²SCAN+rVV10": {"on_each_member's_sign": {"agree": 4, "disagree": 0}, "on_each_pair's_order": {"agree": 6, "disagree": 0}, "mean_difference": 0.0225, "mean_absolute_difference_as_percent_of_the_mean_size": 3.0, "mean_absolute_difference_in_changes_between_members_as_percent_of_their_mean_size": 6.0}}}]}